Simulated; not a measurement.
{"formula": "Nb6SnTe", "space_group": "Pm-3", "property": "plasma frequency and Fermi velocity", "method": {"name": "r²SCAN", "program": "The DFT code and BoltzTraP2 26.3.1", "known_error": "In our tests on 28 metals, its plasma frequencies missed the measured ones by 13% in the median and were mostly too high, most of all in the magnets Fe and FeSn, at 1.7 and 2.6 times the measured."}, "notes": ["BoltzTraP2 interpolated the bands from 4255 irreducible k-points. The sums over the Fermi surface are at 300 K, without spin–orbit coupling. The plasma frequency is Drude's, unscreened. All electrons are taken to have one mean free path λ, which isn't calculated. Correlations that make electrons heavier are left out."], "structure": {"cell": {"a": 5.284}, "sites": [["Nb", "6f", 0.2511, 0, 0.5], ["Sn", "1a", 0, 0, 0], ["Te", "1b", 0.5, 0.5, 0.5]], "relaxed_in": "r²SCAN", "starting_structure": "a guess, made by putting other elements into another crystal's structure, and relaxing or resizing it with learned potentials"}, "values": {"plasma_frequency_eV": 2.29, "rms_fermi_velocity_1e5_m_per_s": 3.4, "resistivity_times_mean_free_path_1e-16_ohm_m2": 33.5}, "ground_state": {"method": "r²SCAN", "program": "dft", "energy_above_hull_meV_per_atom": 0, "magnetic_order": "none"}, "notes_on_the_results": {"notes": ["On their own k-mesh, these sums have 0.32 states per eV and atom at the Fermi level."]}, "run_times": {"this_property": ["r²SCAN single point with band energies, 2 runs (8 atoms, 432 k-points): 10 s (bands at 38 k-points) and 20 s (bands at 88 k-points) on 4 vCPUs (AMD EPYC).", "r²SCAN single point with band energies, 11 runs (8 atoms, 432 k-points): from 10 s (bands at 320 k-points) to 27 s (bands at 1,418 k-points) on 16 vCPUs (AMD EPYC), summing to 3.2 min.", "BoltzTraP2, band interpolation and Boltzmann transport, 5 runs (8 atoms, 9 bands): from 2 s (38 irreducible k-points) to 17 s (1,482 irreducible k-points) on 4 vCPUs (AMD EPYC), summing to 28 s.", "BoltzTraP2, band interpolation and Boltzmann transport (8 atoms, 9 bands, 4,255 irreducible k-points): 1.8 min on 32 vCPUs (Intel Xeon).", "Together these used 1.8 vCPU-hours."]}}